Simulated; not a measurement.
{"series": "The wires of Cu (fcc) along [100]", "what_changes": "the diameter, and with it the cross-section's shape and any surplus element", "about": "These values are gathered from the members' own records, and the series may have further members that aren't given here. A pair of members is compared in the methods that have both. The methods disagree on it if two put it in opposite orders, each by more than any stated margin, and it's otherwise too close to tell if one is within that margin. Signs are counted likewise. A percentage is null where the mean size is within the margin. Agreement between methods doesn't show that they're right.", "quantities": [{"quantity": "the ballistic conductance per area along [100], in 1/(fΩ m²)", "methods_and_checks": ["Plane-wave DFT in VASP, for perfect, free-standing cuts through the crystal, relaxed in r²SCAN in their shortest repeat, and scaled to each other method's lattice. Sizes are nominal. The ballistic conductance counts the open channels at 300 K, and isn't a resistivity. It hasn't been checked against measurements."], "members": [{"member": "0.45 nm, of Cu5", "note": "In r²SCAN, PBEsol and RPBE the conductance changes by over half within 0.1 eV of the chemical potential, so a small error in the levels would move it much.", "r²SCAN": 0.674, "PBEsol": 0.696, "RPBE": 0.733}, {"member": "0.61 nm, of Cu9", "r²SCAN": 1.48, "PBEsol": 1.51, "RPBE": 1.41}, {"member": "0.75 nm, of Cu14", "r²SCAN": 1.18, "PBEsol": 1.17, "RPBE": 1.13}, {"member": "0.92 nm, of Cu21", "r²SCAN": 1.19, "PBEsol": 1.21, "RPBE": 1.1}, {"member": "1.35 nm, of Cu45", "r²SCAN": 0.99, "PBEsol": 0.994, "RPBE": 0.93}, {"member": "1.68 nm, of Cu69", "r²SCAN": 0.906, "PBEsol": 0.916, "RPBE": 0.875}], "agreement": {"margin": 0.03, "all methods": {"on_each_member's_sign": {"agree": 6, "disagree": 0}, "on_each_pair's_order": {"agree": 14, "disagree": 0, "too_close_to_tell": 1}}, "PBEsol against r²SCAN": {"on_each_member's_sign": {"agree": 6, "disagree": 0}, "on_each_pair's_order": {"agree": 14, "disagree": 0, "too_close_to_tell": 1}, "mean_difference": 0.0127, "mean_absolute_difference_as_percent_of_the_mean_size": 1.5, "mean_absolute_difference_in_changes_between_members_as_percent_of_their_mean_size": 5.2}, "RPBE against r²SCAN": {"on_each_member's_sign": {"agree": 6, "disagree": 0}, "on_each_pair's_order": {"agree": 14, "disagree": 0, "too_close_to_tell": 1}, "mean_difference": -0.0403, "mean_absolute_difference_as_percent_of_the_mean_size": 5.6, "mean_absolute_difference_in_changes_between_members_as_percent_of_their_mean_size": 17.2}}}, {"quantity": "the excess energy over the bulk and any surplus element, for the nominal surface, in J/m²", "methods_and_checks": ["Plane-wave DFT in VASP, for perfect, free-standing cuts through the crystal, relaxed in r²SCAN in their shortest repeat, and scaled to each other method's lattice. Sizes are nominal. The ballistic conductance counts the open channels at 300 K, and isn't a resistivity. It hasn't been checked against measurements."], "members": [{"member": "0.45 nm, of Cu5", "note": "In r²SCAN, PBEsol and RPBE the conductance changes by over half within 0.1 eV of the chemical potential, so a small error in the levels would move it much.", "r²SCAN": 2.08, "PBEsol": 2.16, "RPBE": 1.47}, {"member": "0.61 nm, of Cu9", "r²SCAN": 2.01, "PBEsol": 2.09, "RPBE": 1.43}, {"member": "0.75 nm, of Cu14", "r²SCAN": 1.98, "PBEsol": 2.06, "RPBE": 1.41}, {"member": "0.92 nm, of Cu21", "r²SCAN": 1.93, "PBEsol": 2.01, "RPBE": 1.37}, {"member": "1.35 nm, of Cu45", "r²SCAN": 1.88, "PBEsol": 1.96, "RPBE": 1.34}, {"member": "1.68 nm, of Cu69", "r²SCAN": 1.88, "PBEsol": 1.95, "RPBE": 1.34}], "agreement": {"margin": 0.03, "all methods": {"on_each_member's_sign": {"agree": 6, "disagree": 0}, "on_each_pair's_order": {"agree": 11, "disagree": 0, "too_close_to_tell": 4}}, "PBEsol against r²SCAN": {"on_each_member's_sign": {"agree": 6, "disagree": 0}, "on_each_pair's_order": {"agree": 13, "disagree": 0, "too_close_to_tell": 2}, "mean_difference": 0.0783, "mean_absolute_difference_as_percent_of_the_mean_size": 4.0, "mean_absolute_difference_in_changes_between_members_as_percent_of_their_mean_size": 3.5}, "RPBE against r²SCAN": {"on_each_member's_sign": {"agree": 6, "disagree": 0}, "on_each_pair's_order": {"agree": 11, "disagree": 0, "too_close_to_tell": 4}, "mean_difference": -0.567, "mean_absolute_difference_as_percent_of_the_mean_size": 28.9, "mean_absolute_difference_in_changes_between_members_as_percent_of_their_mean_size": 33.3}}}]}